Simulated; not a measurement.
{"series": "Adsorption of thiophene on metals with adsorbed O", "what_changes": "the metal, with its usual cover of O", "about": "These values are gathered from the members' own records, and the series may have further members that aren't given here. A pair of members is compared in the methods that have both. The methods disagree on it if two put it in opposite orders, each by more than any stated margin, and it's otherwise too close to tell if one is within that margin. Signs are counted likewise. A percentage is null where the mean size is within the margin. Agreement between methods doesn't show that they're right.", "quantities": [{"quantity": "adsorption energy, in eV", "methods_and_checks": ["Plane-wave PAW DFT, with one adsorbate in a periodic slab's cell. A learned potential proposed the poses, r²SCAN+rVV10 relaxed the best, and the other functionals took its lowest structure, which they relaxed again on metals and left as it was elsewhere, so another form may be lower in them. Each value is for the lowest structure found in which the adsorbate stays whole, counted from the clean slab and the free adsorbate, and is negative for binding. A member that reacted in every start, or in effect in its lowest structure, is missing. Reactions weren't searched for and no barrier was calculated, so a member with no remark on a lower product may be only metastable too. Members can also differ in their cell, as each one's coverage shows, and unlike surfaces in their slab's thickness and in how fully they're ended."], "members": [{"member": "Mo(110), with half a layer of O in threefold hollows (2×1)", "note": "0.9 per nm²; S bonded to the surface's Mo at 2.74 Å; its class is unchecked against measurements", "r²SCAN+rVV10": -0.86, "rev-vdW-DF2": -0.73, "vdW-DF2": -0.58}, {"member": "Ru(0001), with a quarter layer of O in hcp hollows (2×2)", "note": "1.0 per nm²; S bonded to the surface's Ru at 2.34 Å, with 1 S–C bond much stretched, with 2 Ru–O bonds of the slab opened; its class is unchecked against measurements; its own record has a doubt", "r²SCAN+rVV10": -1.74, "rev-vdW-DF2": -1.6}, {"member": "W(110), with half a layer of O in threefold hollows (2×1)", "note": "0.9 per nm²; S bonded to the surface's W at 2.75 Å; its class is unchecked against measurements", "r²SCAN+rVV10": -0.8, "rev-vdW-DF2": -0.68, "vdW-DF2": -0.54}], "agreement": {"margin": 0.05, "all methods": {"on_each_member's_sign": {"agree": 3, "disagree": 0}, "on_each_pair's_order": {"agree": 2, "disagree": 0, "too_close_to_tell": 1}}, "rev-vdW-DF2 against r²SCAN+rVV10": {"on_each_member's_sign": {"agree": 3, "disagree": 0}, "on_each_pair's_order": {"agree": 2, "disagree": 0, "too_close_to_tell": 1}, "mean_difference": 0.13, "mean_absolute_difference_as_percent_of_the_mean_size": 11.5, "mean_absolute_difference_in_changes_between_members_as_percent_of_their_mean_size": 2.1}, "vdW-DF2 against r²SCAN+rVV10": {"on_each_member's_sign": {"agree": 2, "disagree": 0}, "on_each_pair's_order": {"agree": 0, "disagree": 0, "too_close_to_tell": 1}, "mean_difference": 0.27, "mean_absolute_difference_as_percent_of_the_mean_size": 32.5, "mean_absolute_difference_in_changes_between_members_as_percent_of_their_mean_size": 33.3}}}]}